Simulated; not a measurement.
{"series": "Adsorption of HNMe2 on monoclinic ZrO₂(001)", "what_changes": "how the surface is ended", "about": "These values are gathered from the members' own records, and the series may have further members that aren't given here. A pair of members is compared in the methods that have both. The methods disagree on it if two put it in opposite orders, each by more than any stated margin, and it's otherwise too close to tell if one is within that margin. Signs are counted likewise. A percentage is null where the mean size is within the margin. Agreement between methods doesn't show that they're right.", "quantities": [{"quantity": "adsorption energy, in eV", "methods_and_checks": ["Plane-wave PAW DFT, with one adsorbate in a periodic slab's cell. A learned potential proposed the poses, r²SCAN+rVV10 relaxed the best, and the other functionals took its lowest structure, which they relaxed again on metals and left as it was elsewhere, so another form may be lower in them. Each value is for the lowest structure found in which the adsorbate stays whole, counted from the clean slab and the free adsorbate, and is negative for binding. A member that reacted in every start, or in effect in its lowest structure, is missing. Reactions weren't searched for and no barrier was calculated, so a member with no remark on a lower product may be only metastable too. Members can also differ in their cell, as each one's coverage shows, and unlike surfaces in their slab's thickness and in how fully they're ended."], "members": [{"member": "bare monoclinic ZrO₂(001)", "note": "0.9 per nm²; N bonded to the surface's Zr at 2.36 Å; counted from a metastable form of the clean slab", "r²SCAN+rVV10": -1.61, "rev-vdW-DF2": -1.44, "RPBE-D3": -1.33, "HSE06-D3": -1.62, "ωB97M-V": -1.65}, {"member": "fluorinated monoclinic ZrO₂(001), with 7.5 bridging F per nm²", "note": "0.9 per nm²; N bonded to the surface's Zr at 2.39 Å, hydrogen-bonded; its class is unchecked against measurements", "r²SCAN+rVV10": -1.69, "rev-vdW-DF2": -1.51, "RPBE-D3": -1.44, "HSE06-D3": -1.66, "ωB97M-V": -1.73}, {"member": "hydroxylated monoclinic ZrO₂(001), with 7.5 bridging OH per nm²", "note": "0.9 per nm²; N bonded to the surface's Zr at 2.50 Å; its class is unchecked against measurements", "r²SCAN+rVV10": -1.14, "rev-vdW-DF2": -0.97, "RPBE-D3": -0.9, "HSE06-D3": -1.12, "ωB97M-V": -1.18}], "agreement": {"margin": 0.05, "all methods": {"on_each_member's_sign": {"agree": 3, "disagree": 0}, "on_each_pair's_order": {"agree": 2, "disagree": 0, "too_close_to_tell": 1}}, "rev-vdW-DF2 against r²SCAN+rVV10": {"on_each_member's_sign": {"agree": 3, "disagree": 0}, "on_each_pair's_order": {"agree": 3, "disagree": 0}, "mean_difference": 0.173, "mean_absolute_difference_as_percent_of_the_mean_size": 11.7, "mean_absolute_difference_in_changes_between_members_as_percent_of_their_mean_size": 1.8}, "RPBE-D3 against r²SCAN+rVV10": {"on_each_member's_sign": {"agree": 3, "disagree": 0}, "on_each_pair's_order": {"agree": 3, "disagree": 0}, "mean_difference": 0.257, "mean_absolute_difference_as_percent_of_the_mean_size": 17.3, "mean_absolute_difference_in_changes_between_members_as_percent_of_their_mean_size": 7.3}, "HSE06-D3 against r²SCAN+rVV10": {"on_each_member's_sign": {"agree": 3, "disagree": 0}, "on_each_pair's_order": {"agree": 2, "disagree": 0, "too_close_to_tell": 1}, "mean_difference": 0.0133, "mean_absolute_difference_as_percent_of_the_mean_size": 1.4, "mean_absolute_difference_in_changes_between_members_as_percent_of_their_mean_size": 7.3}, "ωB97M-V against r²SCAN+rVV10": {"on_each_member's_sign": {"agree": 3, "disagree": 0}, "on_each_pair's_order": {"agree": 3, "disagree": 0}, "mean_difference": -0.04, "mean_absolute_difference_as_percent_of_the_mean_size": 2.7, "mean_absolute_difference_in_changes_between_members_as_percent_of_their_mean_size": 0.0}}}]}